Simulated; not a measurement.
{"formula": "Rh2SiBi", "space_group": "Pmc2_1", "property": "orbital make-up of the electronic states", "method": {"name": "r²SCAN, with Löwdin's projections of the states", "program": "our DFT code", "known_error": "In our tests on 61 crystals, our DFT code and VASP agreed within 0.05 eV on a centre and 1 point on a share nine times in ten, but another choice of orbitals often changes a share by 10 to 60% of itself, and typically moves a centre by 0.1 eV, or by 0.3 for an early metal's d and 0.7 for a metal's p."}, "notes": ["Our DFT code projects the states on free atoms' orbitals, made orthogonal by Löwdin's method, and our own script averages over energy, so counts and shares are approximate.", "A shell's centre is the mean energy of the middle 80% of its filled states, over all its element's atoms, and its marks are the means around their 10% and 90% points. Its count includes its share of the bonds, so a formally empty shell has one too.", "Energies are from the Fermi level, and states are counted down to −12 eV, or −17 for Si 3p, Bi 6s and Bi 6p. A shell may have gaps between its marks, so its centre is a mean and needn't be a level. Weight in a distant band can pull a mark far out, and the centre too.", "Densities of states are of both spins, and are converged to about 5%, except beside narrow peaks and in dips. Those at the Fermi level are averaged over about 0.1 eV, so beside a steep edge they take in its tail.", "The rest of the states lies in shells that aren't named, such as most elements' outer s, or in no orbital, as between the atoms. Most metals' empty p shells aren't projected on, so their neighbours' counts and shares take in part of that weight.", "These states are calculated without spin–orbit coupling, which would split Bi 6p."], "structure": {"cell": {"a": 3.69, "b": 6.703, "c": 5.698}, "sites": [["Rh", "2a", 0, 0.11, -0.0463], ["Rh", "2b", 0.5, 0.473, 0], ["Si", "2a", 0, 0.3811, 0.7133], ["Bi", "2b", 0.5, 0.1555, 0.3084]], "relaxed_in": "r²SCAN", "starting_structure": "a guess, made by putting other elements into a known structure and scaling its cell"}, "values": {"filled_shells": {"Rh 4d": {"electrons_per_atom": 8.4, "centre_eV": -2.81, "lower_mark_eV": -5.0, "upper_mark_eV": -1.2}, "Si 3p": {"electrons_per_atom": 2.5, "centre_eV": -3.85, "lower_mark_eV": -6.4, "upper_mark_eV": -1.0}, "Bi 6s": {"electrons_per_atom": 1.7, "centre_eV": -11.58, "lower_mark_eV": -12.7, "upper_mark_eV": -6.2}, "Bi 6p": {"electrons_per_atom": 3.0, "centre_eV": -3.82, "lower_mark_eV": -6.3, "upper_mark_eV": -1.0}}, "states_at_the_fermi_level_per_eV_per_atom": 0.2, "mean_states_per_eV_per_atom_in_ranges_from_the_fermi_level": {"−1.5 to 0 eV": 0.68, "−0.3 to 0 eV": 0.22, "0 to 0.3 eV": 0.24, "0 to 1.5 eV": 0.36}, "shares_at_the_fermi_level_percent": {"Rh 4d": 51, "Si 3p": 19, "Bi 6p": 18, "Bi 6s": 3, "the rest": 9}, "states_at_the_fermi_level_per_eV_per_atom_of_its_element": {"Rh 4d": 0.2, "Si 3p": 0.16, "Bi 6s": 0.023, "Bi 6p": 0.15}}, "ground_state": {"method": "r²SCAN", "program": "our DFT code", "energy_above_hull_meV_per_atom": 219, "magnetic_order": "none"}, "notes_on_the_results": {"notes": ["Within 1.5 eV of the Fermi level the density of states, per eV and atom and averaged over about 0.1 eV, is highest (1.68) at the lower end of that range. Within 1.5 eV of the Fermi level it is lowest (0.20) at −0.05 eV."]}, "run_times": {"this_property": ["Our DFT code, r²SCAN single point with density of states (8 atoms, 360 k-points, 2,160-point k-mesh for the density of states): 50 s on 16 vCPUs (AMD EPYC)."]}}